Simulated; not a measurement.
{"formula": "Cs2MgGeO4", "space_group": "Pc", "property": "band gap", "method": {"name": "HSE06, without phonons or spin–orbit coupling, but for the values that name the coupling", "program": "dft", "known_error": "In our tests on crystals other than halides to which it gave 4 to 6 eV, HSE06 missed 14 measured band gaps by 0.4 eV on average, nearly always too narrow, and 28 edges of absorption by as much, either way."}, "structure": {"cell": {"a": 5.924, "b": 5.937, "c": 10.246, "beta": 125.32}, "sites": [["Cs", "2a", 0, 0.2224, 0], ["Cs", "2a", 0.2531, 0.277, 0.7535], ["Mg", "2a", 0.7472, 0.2711, 0.2516], ["Ge", "2a", 0.4967, 0.2287, 0.5014], ["O", "2a", 0.1414, 0.2508, 0.4173], ["O", "2a", 0.6172, 0.0368, 0.0916], ["O", "2a", 0.5484, 0.2545, 0.3496], ["O", "2a", 0.677, 0.439, 0.6471]], "relaxed_in": "r²SCAN", "starting_structure": "a guess, made by putting other elements into another crystal's structure, and relaxing or resizing it with learned potentials"}, "values": {"band_gap_eV": 5.43, "gap_type": "direct", "valence_top_at": "Γ", "conduction_bottom_at": "Γ", "least_direct_gap_eV": 5.43, "band_gap_with_spin_orbit_eV": 5.43}, "ground_state": {"method": "r²SCAN", "program": "dft", "energy_above_hull_meV_per_atom": 0, "band_gap_eV": 4.5, "magnetic_order": "none"}, "notes_on_the_results": {"notes": ["Spin–orbit coupling doesn't change the gap in r²SCAN on this structure, and so is taken not to change HSE06's."]}, "run_times": {"this_property": ["HSE06 single point with band energies (16 atoms, 24 k-points, bands at 4 k-points): 47 s on 16 vCPUs (Intel Xeon).", "r²SCAN+SOC single point with band energies (16 atoms, 36 k-points, with a search for the band edges over many further k-points): 81 s on 16 vCPUs (AMD EPYC).", "Together these used 34 vCPU-minutes.", "Of these, the runs added for a study of the band edges with spin–orbit coupling (methods run: r²SCAN+SOC) used 22 vCPU-minutes.", "A calculation may also rest on runs that weren't added for it."]}}